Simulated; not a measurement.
{"formula": "IrGe2", "space_group": "I4/mcm", "property": "plasma frequency and Fermi velocity", "method": {"name": "r²SCAN", "program": "The DFT code and BoltzTraP2 26.3.1", "known_error": "In our tests on 28 metals, its plasma frequencies missed the measured ones by 13% in the median and were mostly too high, most of all in the magnets Fe and FeSn, at 1.7 and 2.6 times the measured."}, "notes": ["BoltzTraP2 interpolated the bands from 1269 irreducible k-points. The sums over the Fermi surface are at 300 K, without spin–orbit coupling. The plasma frequency is Drude's, unscreened. All electrons are taken to have one mean free path λ, which isn't calculated. Correlations that make electrons heavier are left out."], "structure": {"cell": {"a": 5.865, "c": 5.543}, "sites": [["Ir", "4a", 0, 0, 0.25], ["Ge", "8h", 0.1509, 0.6509, 0]], "relaxed_in": "r²SCAN", "starting_structure": "a guess, made by putting other elements into a known structure and scaling its cell"}, "values": {"plasma_frequency_eV": 5.5, "rms_fermi_velocity_1e5_m_per_s": 7.91, "resistivity_times_mean_free_path_1e-16_ohm_m2": 13.8, "lowest_plasma_frequency_eV": 4.79, "highest_plasma_frequency_eV": 5.82, "resistivity_times_mean_free_path_along_best_axis_1e-16_ohm_m2": 12.6, "resistivity_times_mean_free_path_along_worst_axis_1e-16_ohm_m2": 16.9}, "ground_state": {"method": "r²SCAN", "program": "dft", "energy_above_hull_meV_per_atom": 152, "magnetic_order": "none"}, "notes_on_the_results": {"notes": ["The plasma frequency is 5.82 eV in the ab plane and 4.79 along c, with a root mean square of 5.50. On their own k-mesh, these sums have 0.29 states per eV and atom at the Fermi level.", "The resistivity times λ is 12.6 × 10⁻¹⁶ Ω m² in the ab plane and 16.9 along c, with a harmonic mean of 13.8.", "The remaining notes are on the crystal's structure and ground state.", "Another structure of this formula, one built by analogy in space group Cmce, lies 110 meV per atom below the crystal."]}, "run_times": {"this_property": ["r²SCAN single point with band energies, 5 runs (6 atoms, 8×8×8 k-mesh): from 8 s (bands at 84 k-points) to 12 s (bands at 320 k-points) on 4 vCPUs (AMD EPYC), summing to 51 s.", "r²SCAN single point with band energies, 2 runs (6 atoms, 8×8×8 k-mesh): 8 s (bands at 550 k-points) and 11 s (bands at 1,269 k-points) on 16 vCPUs (AMD EPYC).", "BoltzTraP2, band interpolation and Boltzmann transport, 4 runs (6 atoms): from 7 s (3 bands, 196 irreducible k-points) to 18 s (3 bands, 1,269 irreducible k-points) on 4 vCPUs (AMD EPYC), summing to 42 s.", "Together these used 11 vCPU-minutes."]}}